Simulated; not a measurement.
{"formula": "LaAu3Al2", "space_group": "Cmmm", "property": "plasma frequency and Fermi velocity", "method": {"name": "r²SCAN", "program": "The DFT code and BoltzTraP2 26.3.1", "known_error": "In our tests on 28 metals, its plasma frequencies missed the measured ones by 13% in the median and were mostly too high, most of all in the magnets Fe and FeSn, at 1.7 and 2.6 times the measured."}, "notes": ["BoltzTraP2 interpolated the bands from 1956 irreducible k-points. The sums over the Fermi surface are at 300 K, without spin–orbit coupling. The plasma frequency is Drude's, unscreened. All electrons are taken to have one mean free path λ, which isn't calculated. Correlations that make electrons heavier are left out."], "caution": "The crystal's structure or ground state is in some doubt; see the notes after the results.", "values": {"plasma_frequency_eV": 5.52, "rms_fermi_velocity_1e5_m_per_s": 7.52, "resistivity_times_mean_free_path_1e-16_ohm_m2": 12.9, "lowest_plasma_frequency_eV": 5.04, "highest_plasma_frequency_eV": 5.81, "resistivity_times_mean_free_path_along_best_axis_1e-16_ohm_m2": 11.7, "resistivity_times_mean_free_path_along_worst_axis_1e-16_ohm_m2": 14.4}, "structure": {"cell": {"a": 5.449, "b": 9.869, "c": 4.439}, "sites": [["La", "2a", 0, 0, 0], ["Au", "2c", 0.5, 0, 0.5], ["Au", "4i", 0, 0.3177, 0], ["Al", "4f", 0.25, 0.25, 0.5]], "relaxed_in": "r²SCAN", "starting_structure": "a guess, made by putting other elements into another crystal's structure, and relaxing or resizing it with learned potentials"}, "ground_state": {"method": "r²SCAN", "program": "dft", "energy_above_hull_meV_per_atom": 58, "magnetic_order": "none"}, "notes_on_the_results": {"notes": ["The plasma frequency is 5.81 eV along a, 5.68 along c and 5.04 along b, with a root mean square of 5.52. On their own k-mesh, these sums have 0.41 states per eV and atom at the Fermi level.", "The resistivity times λ is 11.7 × 10⁻¹⁶ Ω m² along a, 12.9 along c and 14.4 along b, with a harmonic mean of 12.9.", "The remaining notes are on the crystal's structure and ground state.", "The crystal lies 58 meV per atom above another structure of this formula, one built by analogy with a form of SrAu₃Al₂, in space group Pnma."]}, "run_times": {"this_property": ["r²SCAN single point with band energies (6 atoms, 360 k-points, bands at 120 k-points): 11 s on 4 vCPUs (Intel Xeon).", "r²SCAN single point with band energies, 7 runs (6 atoms, 360 k-points): from 6 s to 15 s (both of those: bands at 978 k-points) on 16 vCPUs, summing to 61 s.", "BoltzTraP2, band interpolation and Boltzmann transport, 4 runs (6 atoms, 5 bands): from 8 s (120 irreducible k-points) to 22 s (1,956 irreducible k-points) on 4 vCPUs (Intel Xeon), summing to 54 s.", "Together these used 21 vCPU-minutes."]}}